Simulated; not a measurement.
{"material": "P4/mmm TiAlN₂(001) [rock salt (100)] on Pnma AgTe(100)", "family": "metals on semiconductors and insulators", "design": {"substrate": "AgTe", "film": "TiAlN2", "fit": 1}, "method": "Our DFT code. r²SCAN+rVV10 with PAW at 480 eV and a dipole correction, on two stoichiometric slabs that meet at one interface, in vacuum. A metal's slab is about 12 Å thick, and another's about 18 to 22 Å, or less in the densest crystals. The learned potential PET-MAD, with D3, thins the strained film, relaxes each slab's far face, and searches the placings of a few stored endings. It moves a magnetic metal, and some other magnets, only as a whole, and those thin as a usual metal does. For up to three pairs of endings, DFT then relaxes up to 6 Å on each side of the interface, with the rest of the film rigid, and the same atoms of each slab alone. The values are those of the pair with the highest work of separation less the cost of its two cuts, which is the potential's less what the bare slabs gain in DFT. Band edges are the unstrained bulk crystals' in HSE06, plus spin–orbit shifts from r²SCAN in VASP where an element is as heavy as Cu (in a magnet, only with Se, Br, Te or I). They are lined up by the atoms' potentials in each slab's middle, and followed to the interface along any field there. Where a metal's carriers enter r²SCAN's own bands, they are read just behind the relaxed atoms. The crystals were relaxed once beforehand in VASP's r²SCAN+rVV10, and PET-MAD ranked their faces.", "check_against_measurements": {"summary": "The barriers were compared with published measurements on 249 pairs, whatever face was measured and with a pair's two barriers related by its measured gap, and were 0.45 eV off for electrons and 0.53 for holes (root mean square), with the largest misses on wide gaps. Their differences between two substrates under one metal beat predicting none, though for electrons only narrowly without the gaps of over 5 eV, but those between two metals on one substrate didn't: they were 0.44 eV off against 0.38, though 70% of those measured at 0.2 eV or more had the right sign. The works were compared with those of 62 pairs, mostly from liquid drops on ceramics or glass and then raised by 28% (the median by which the solid metals' calculated surface energies exceed their liquids' measured surface tensions), and were 0.76 J/m² too high on average, most of all on nitrides, SiC and diamond, and their differences were worse than predicting none (1.04 against 0.54 J/m²). The dipole is unchecked. Where two metals' barriers were calculated to differ by 0.65 eV or more, the measured difference was typically a third of that, so a ranking of metals is the calculation's, and may not hold in real contacts. The 25 electron barriers that were calculated at 0.6 eV or less, with 1.5 eV or more for holes, were 0.5 eV too low on average. About a fifth of the library was added after this comparison: most of its magnets, ordered alloys and semimetals, every crystal of over 24 atoms, and those with Pr, Nd or a noble gas. Eleven electron barriers with those metals, seven of them Cr's, were then 0.77 eV off, or 0.43 without Cr on BN, which was 2.2 eV too low. Three more were stopped unfinished.", "properties": {"electron barrier": {"bar": "missed, with an error in a change of substrate of 0.63 eV, against a bar of 0.40 and 1.31 for predicting no change", "least_change_taken_as_resolved": "0.65 eV"}, "hole barrier": {"bar": "missed, with an error in a change of substrate of 0.80 eV, against a bar of 0.40 and 1.71 for predicting no change", "least_change_taken_as_resolved": "0.8 eV"}}, "failed": {"a barrier's change between two metals on one substrate": "an error of 0.44 eV, against a bar of 0.40 and 0.38 for predicting no change", "work of separation": "an error in a change of 1.04 J/m², against a bar of 0.45 and 0.54 for predicting no change"}}, "known_limit": "Against measurements of liquid metals on crystals with a gap, this method's works of separation did worse than predicting no change. They are those of ideal, clean faces, and can be many times the measured ones, above all on diamond, SiC and nitrides.", "no_result": "The band edges of bulk AgTe couldn't be calculated, so no DFT was run on the interface. The electrons did not reach self-consistency.", "run_times": ["r²SCAN+rVV10 potentials and edges of a bulk crystal in our DFT code (32 atoms): 20 s on 16 vCPUs (AMD EPYC).", "HSE06 band edges of a bulk crystal in our DFT code (32 atoms): 47 s on 60 vCPUs (Intel Xeon).", "a step, with no result: 2,082 s on 16 vCPUs (Intel Xeon).", "structure search with the learned potential PET-MAD and D3 (216 atoms): 519 s on 16 vCPUs (AMD EPYC)."]}